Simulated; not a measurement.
{"subject": "Segregation of W to the Σ9 (221)[1-10] symmetric tilt boundary of Mo (bcc)", "series": ["Guests at the Σ9 (221)[1-10] symmetric tilt boundary of Mo (bcc), in which the guest changes", "W at the grain boundaries of Mo (bcc), in which the boundary changes", "W at the Σ9 (221)[1-10] symmetric tilt boundary of bcc metals, in which the host changes"], "method": "Plane-wave PAW r²SCAN, at a cutoff of 450 eV, with no spin–orbit coupling, zero-point energy or entropy. The periodic cell has 144 sites and one guest for every 0.89 nm² of the boundary, 9.5 Å from its images. Its size is fixed, and its second boundary, whose atoms are held, is 12.9 Å away. The learned potential PET-MAD proposed forms at the boundary from 30 starts. r²SCAN relaxed 12 of those forms, mostly the likeliest to be lowest. The perfect crystal, in a cell of 128 sites, was searched likewise. The starts had the guest both on sites and in holes, and an atom that it replaces goes to the perfect crystal. A guest beside a vacancy wasn't tried, and a large one may lie lower there. Relaxations ran to 0.015 eV/Å, looser than the program's default, on 4 k-points with a Gaussian smearing of 0.25 eV. Each energy is a single point on 26 k-points, at a smearing of 0.15 eV, with a search for lower electronic states, extrapolated to no smearing. In those the program solves a few k-points and interpolates to the rest, which isn't its default, and the search's trials take a coarser mesh. The other cells' meshes are about as dense. The other methods are such single points on r²SCAN's lowest structures, scaled to their own volume of Mo: PBEsol (330 eV, lengths × 0.9932) and RPBE (330 eV, lengths × 1.008). Neighbours are an element's atoms up to 1.25 times as far as its nearest. A segregation energy is a form's energy less that of the guest's lowest form in the perfect crystal, so a negative one means that the boundary binds it. Whether the guest would dissolve or precipitate isn't tested.", "known_errors": "In our tests on 14 cases in metals, twice the area moved the lowest segregation energy by 0.04 eV on average (6% of the mean size, and at most 0.20 eV), and the change in the work of separation by 0.05 eV on average (5% of the mean size, and at most 0.39 eV). Harder searches on other potentials found a form over 0.05 eV lower, in the bulk or at the boundary, in none of 40 random cases, and on the faces in 1 of 40.", "lab_check": "This sort missed its lab check, of segregation energies in metals. Differences between guests' enthalpies in one metal were off by 0.43 eV, or 139% of their measured size. The median of three of our higher-energy boundaries stood for a polycrystal. Ours is the lowest site's energy at 0 K, while a measurement is made hot, and averages over many sites.", "clean_boundary": {"method": "r²SCAN", "crystal": "bcc", "sigma": 9, "disorientation_deg": 38.94, "energy_J_m2": 2.258, "excess_volume_A": 0.25, "work_of_separation_J_m2": 4.32, "roomiest_hole_radius_A": 2.11, "roomiest_hole_radius_in_the_bulk_A": 1.76, "repeat_in_coincidence_cells": 1, "found_by": "A search of 2,427 trials on interatomic potentials, ranked by the learned PET-MAD, varied the grains' slide, the boundary's number of atoms and its repeat, at the crystal's composition. r²SCAN relaxed the lowest candidates, and this is the lowest of those that ended soundly, or the simplest that ties with it. Another form lies within 3% of its energy."}, "in_the_perfect_crystal": [{"form": "in place of Mo", "r²SCAN": {"site_without_the_guest": {"neighbours": "14 Mo at a mean 2.91 Å", "Voronoi_volume_A3": 15.6}, "guest_to_neighbours_A": {"Mo": [2.73, 2.73, 2.73, 2.73, 2.73, 2.73, 2.73, 2.73, 3.15, 3.15, 3.15, 3.15, 3.15, 3.15]}, "guest_Voronoi_volume_A3": 15.7, "largest_move_of_the_host_A": 0.0, "guest_Bader_charge_e": -0.18}}], "at_the_boundary": [{"form": "in place of Mo, 3.8 Å from the plane", "such_places_per_nm2": 3.36, "r²SCAN": {"site_without_the_guest": {"neighbours": "14 Mo at a mean 2.91 Å", "Voronoi_volume_A3": 15.7}, "guest_to_neighbours_A": {"Mo": [2.72, 2.73, 2.73, 2.73, 2.74, 2.74, 2.75, 2.79, 3.08, 3.08, 3.14, 3.15, 3.15, 3.16]}, "guest_Voronoi_volume_A3": 15.7, "largest_move_of_the_host_A": 0.01, "guest_Bader_charge_e": -0.15, "segregation_energy_eV": 0.0}}, {"form": "in place of Mo, 3.8 Å from the plane", "such_places_per_nm2": 3.36, "r²SCAN": {"site_without_the_guest": {"neighbours": "14 Mo at a mean 2.91 Å", "Voronoi_volume_A3": 15.7}, "guest_to_neighbours_A": {"Mo": [2.68, 2.73, 2.73, 2.73, 2.73, 2.73, 2.75, 2.92, 3.08, 3.08, 3.08, 3.16, 3.16, 3.16]}, "guest_Voronoi_volume_A3": 15.8, "largest_move_of_the_host_A": 0.01, "guest_Bader_charge_e": -0.15, "segregation_energy_eV": 0.01}}, {"form": "in place of Mo, 3.2 Å from the plane", "such_places_per_nm2": 3.36, "r²SCAN": {"site_without_the_guest": {"neighbours": "12 Mo at a mean 2.87 Å", "Voronoi_volume_A3": 15.8}, "guest_to_neighbours_A": {"Mo": [2.62, 2.69, 2.69, 2.73, 2.73, 2.76, 2.77, 2.8, 3.16, 3.16, 3.17, 3.17]}, "guest_Voronoi_volume_A3": 15.8, "largest_move_of_the_host_A": 0.01, "guest_Bader_charge_e": -0.17, "segregation_energy_eV": 0.04}}, {"form": "in place of Mo, 3.3 Å from the plane", "such_places_per_nm2": 3.36, "r²SCAN": {"site_without_the_guest": {"neighbours": "14 Mo at a mean 2.90 Å", "Voronoi_volume_A3": 15.4}, "guest_to_neighbours_A": {"Mo": [2.62, 2.72, 2.72, 2.72, 2.72, 2.73, 2.74, 2.74, 3.14, 3.14, 3.14, 3.15, 3.18, 3.18]}, "guest_Voronoi_volume_A3": 15.5, "largest_move_of_the_host_A": 0.02, "guest_Bader_charge_e": -0.13, "segregation_energy_eV": 0.04}}, {"form": "in place of Mo, 2.7 Å from the plane", "such_places_per_nm2": 3.36, "r²SCAN": {"site_without_the_guest": {"neighbours": "13 Mo at a mean 2.90 Å", "Voronoi_volume_A3": 16.6}, "guest_to_neighbours_A": {"Mo": [2.69, 2.72, 2.72, 2.73, 2.73, 2.75, 2.76, 3.01, 3.01, 3.04, 3.15, 3.18, 3.18]}, "guest_Voronoi_volume_A3": 16.6, "largest_move_of_the_host_A": 0.02, "guest_Bader_charge_e": -0.09, "segregation_energy_eV": 0.06}}, {"form": "in place of Mo, 2.2 Å from the plane", "such_places_per_nm2": 3.36, "r²SCAN": {"site_without_the_guest": {"neighbours": "11 Mo at a mean 2.83 Å", "Voronoi_volume_A3": 16.0}, "guest_to_neighbours_A": {"Mo": [2.61, 2.68, 2.68, 2.72, 2.72, 2.73, 2.73, 2.8, 3.14, 3.15, 3.15, 3.24]}, "guest_Voronoi_volume_A3": 16.0, "largest_move_of_the_host_A": 0.02, "guest_Bader_charge_e": -0.27, "segregation_energy_eV": 0.07}}, {"form": "in place of Mo, 1.0 Å from the plane (the roomiest site)", "such_places_per_nm2": 3.36, "r²SCAN": {"site_without_the_guest": {"neighbours": "13 Mo at a mean 3.01 Å", "Voronoi_volume_A3": 18.6}, "guest_to_neighbours_A": {"Mo": [2.73, 2.73, 2.76, 2.76, 2.89, 2.93, 3.06, 3.06, 3.07, 3.19, 3.28, 3.28, 3.34]}, "guest_Voronoi_volume_A3": 18.6, "largest_move_of_the_host_A": 0.02, "guest_Bader_charge_e": -0.03, "segregation_energy_eV": 0.14}}, {"form": "in place of Mo, 0.5 Å from the plane (the tightest site)", "such_places_per_nm2": 3.36, "r²SCAN": {"site_without_the_guest": {"neighbours": "10 Mo at a mean 2.74 Å", "Voronoi_volume_A3": 14.9}, "guest_to_neighbours_A": {"Mo": [2.44, 2.48, 2.59, 2.69, 2.7, 2.76, 2.92, 2.92, 2.92, 2.93]}, "guest_Voronoi_volume_A3": 14.9, "largest_move_of_the_host_A": 0.03, "guest_Bader_charge_e": -0.33, "segregation_energy_eV": 0.19}}], "lowest_form": {"segregation_energy_eV": {"r²SCAN": 0.0, "PBEsol": 0.0, "RPBE": 0.0}, "agreement": "In r²SCAN, PBEsol and RPBE the value is within 0.05 eV of zero."}, "cohesion": {"method": "The cell is parted at the weakest cut that was found for the clean boundary (others may be as weak) by 13 Å of vacuum, with a dipole correction, and relaxed. The change in the work of separation is the guest's energy on the faces less that in its lowest form at the boundary (Rice and Wang's measure), so a positive one strengthens it and a negative one embrittles it. This is ideal brittle parting, with no plasticity, and it matters only as far as the guest gathers there. r²SCAN relaxed 4 of the potential's forms on the faces. Some places that would also draw an added Mo atom out of the perfect crystal aren't counted for an added guest.", "lab_check": "This sort passed its lab check, of the sign of a guest's effect on cohesion in metals. Most of those measurements are loose, and the size of the change is unchecked.", "with_the_guest_in_its_lowest_form_on_or_just_under_either_face": {"form": "in place of Mo, 2.9 Å beneath the outermost plane of a face", "r²SCAN": {"site_without_the_guest": {"neighbours": "14 Mo at a mean 2.89 Å", "Voronoi_volume_A3": 15.3}, "guest_to_neighbours_A": {"Mo": [2.57, 2.72, 2.73, 2.73, 2.73, 2.73, 2.74, 2.75, 3.08, 3.08, 3.16, 3.16, 3.16, 3.16]}, "guest_Voronoi_volume_A3": 15.4, "largest_move_of_the_host_A": 0.02, "guest_Bader_charge_e": -0.08, "change_in_work_function_eV": 0.01, "segregation_energy_eV": 0.01}, "change_in_work_of_separation_eV_per_guest": {"r²SCAN": 0.01, "PBEsol": 0.01, "RPBE": 0.01}, "at_this_coverage": {"r²SCAN": {"J_m2": 0.0, "percent_of_the_clean_work": 0.0}}, "agreement": "In r²SCAN, PBEsol and RPBE the value is within 0.05 eV of zero."}, "with_the_guest_left_where_that_cut_finds_it": "the same form"}, "structure": {"about": "The lowest form at the boundary, relaxed in r²SCAN, in Å, from the guest outwards. The boundary is normal to z.", "cell": [[6.684, 6.684, 0.0], [-6.684, 6.684, 0.0], [0.0, 0.0, 25.712]], "atoms": "W 0.00 0.00 0.00; Mo 2.23 -1.48 0.51; Mo -2.23 -1.48 0.51; Mo 0.00 -2.22 -1.59; Mo 0.00 2.24 1.56; Mo 2.23 1.50 -0.55; Mo -2.23 1.50 -0.55; Mo 0.00 0.76 -2.64; Mo 0.00 -0.80 2.67; Mo -2.23 0.82 1.97; Mo 2.23 0.82 1.97; Mo 0.00 -2.96 1.07; Mo 2.23 -0.73 -2.10; Mo -2.23 -0.73 -2.10; Mo 0.00 2.97 -1.07; Mo -2.23 -2.28 2.99; Mo 2.23 -2.28 2.99; Mo 0.00 -1.47 -4.21; Mo 2.23 -3.71 -1.07; Mo 4.46 0.00 0.00; Mo -4.46 0.00 0.00; Mo -2.23 -3.71 -1.07; Mo 2.23 2.24 -3.16; Mo -2.23 2.24 -3.16; Mo -2.23 3.73 1.07; Mo 2.23 3.73 1.07; Mo 0.00 1.71 4.32; Mo 2.23 0.19 4.30; Mo -2.23 0.19 4.30; Mo 2.23 -4.44 1.56; Mo -2.23 -4.44 1.56; Mo 0.00 -5.18 -0.55; Mo 2.23 0.04 -4.72; Mo -2.23 0.04 -4.72; Mo -4.46 -2.22 -1.58; Mo 4.46 -2.22 -1.58; Mo 2.23 -2.96 -3.69; Mo -2.23 -2.96 -3.69; Mo 0.00 5.21 0.51; Mo 4.46 0.76 -2.64; Mo -4.46 0.76 -2.64; Mo 0.00 3.73 -3.69; Mo -4.46 -0.80 2.68; Mo 4.46 -0.80 2.68; Mo 0.00 4.41 2.99; Mo 0.00 -4.44 -3.16; Mo 0.00 1.51 -5.28; Mo 0.00 -3.47 4.73; Mo 0.00 -0.55 6.05; Mo 2.22 3.22 4.73; Mo -2.23 3.22 4.73; Mo 0.00 -5.87 1.97; Mo 4.46 -1.47 -4.21; Mo -4.46 -1.47 -4.21; Mo 0.00 5.95 -2.11; Mo 2.22 -2.06 5.56; Mo -2.23 -2.06 5.56; Mo 4.45 1.71 4.32; Mo -4.46 1.71 4.32; Mo 0.00 -0.68 -6.81; Mo 0.00 -3.70 -5.83; Mo 2.23 2.99 -5.83; Mo -2.23 2.99 -5.83; Mo 2.23 -2.25 -6.25; Mo -2.23 -2.25 -6.25; Mo 2.23 1.02 6.61; Mo -2.23 1.02 6.61; Mo 4.46 1.51 -5.28; Mo -4.46 1.51 -5.28; Mo 0.00 4.62 5.56; Mo 0.00 2.46 7.02; Mo 4.45 -0.55 6.05; Mo -4.46 -0.55 6.05; Mo 0.00 4.44 -6.25; Mo 2.23 0.83 -7.30; Mo -2.23 0.83 -7.30; Mo 0.00 -6.49 4.30; Mo 0.00 -2.74 7.58; Mo 0.00 -6.65 -4.72; Mo 4.46 -0.68 -6.81; Mo -4.46 -0.68 -6.81; Mo 0.00 2.24 -8.11; Mo 2.23 -4.22 7.02; Mo -2.23 -4.22 7.02; Mo 2.22 -1.27 8.14; Mo -2.23 -1.27 8.14; Mo 0.00 0.24 8.65; Mo 0.00 -5.67 6.61; Mo 2.23 3.95 7.58; Mo -2.23 3.95 7.58; Mo 2.23 -1.42 -8.56; Mo -2.23 -1.42 -8.56; Mo 0.00 -2.94 -8.53; Mo 0.00 -5.86 -7.30; Mo 2.23 -4.45 -8.11; Mo -2.23 -4.45 -8.11; Mo 2.23 3.75 -8.53; Mo -2.23 3.75 -8.53; Mo 2.22 1.73 9.16; Mo -2.23 1.73 9.16; Mo 4.45 0.24 8.65; Mo -4.46 0.24 8.65; Mo 0.00 5.42 8.14; Mo 0.00 5.26 -8.56; Mo 2.23 1.05 -9.87; Mo -2.23 1.05 -9.87; Mo 0.00 -0.43 -10.17; Mo 0.00 3.21 9.69; Mo 0.00 -1.99 10.21; Mo 0.00 -4.95 9.16; Mo 2.23 -3.47 9.69; Mo -2.23 -3.47 9.69; Mo 2.23 -0.50 10.75; Mo -2.23 -0.49 10.75; Mo 4.46 -0.43 -10.17; Mo -4.46 -0.43 -10.17; Mo 2.23 -2.04 -10.89; Mo -2.23 -2.04 -10.89; Mo 0.00 0.99 11.27; Mo 4.45 -1.99 10.21; Mo -4.46 -1.99 10.21; Mo 0.00 -5.63 -9.87; Mo 0.00 -3.47 -11.30; Mo 0.00 4.64 -10.89; Mo 0.00 1.73 -11.78; Mo 2.23 3.22 -11.30; Mo -2.23 3.22 -11.30; Mo 4.45 0.99 11.27; Mo -4.46 0.99 11.27; Mo 2.23 2.48 11.79; Mo -2.23 2.48 11.79; Mo 0.00 6.19 10.75; Mo 0.00 -4.20 11.79; Mo 2.23 0.25 -12.35; Mo -2.23 0.25 -12.35; Mo 4.45 1.73 -11.78; Mo -4.46 1.73 -11.78; Mo 2.23 -2.73 12.31; Mo -2.23 -2.73 12.31; Mo 0.00 -1.23 12.85; Mo 0.00 3.96 12.31; Mo 4.45 -1.23 12.85; Mo -4.46 -1.23 12.85; Mo 0.00 -6.43 -12.35"}, "run_times": ["relaxations with the learned potential PET-MAD, which propose the guest's sites, 3 runs (128 to 144 atoms): 49 to 237 s each on 16 vCPUs (AMD EPYC, Intel Xeon).", "r²SCAN relaxation, 18 runs (128 to 144 atoms): 177 to 777 s each on 8 vCPUs (AMD EPYC, Intel Xeon).", "r²SCAN single point, with a search for lower electronic states, in the DFT code, 10 runs (128 to 144 atoms): 340 to 1,549 s each on 16 vCPUs (AMD EPYC, Intel Xeon).", "r²SCAN single point, with a search for lower electronic states, in the DFT code, 4 runs (128 to 144 atoms): 34 to 61 s each on one H200.", "PBEsol stresses of the perfect crystal, for its lattice, in the DFT code (1 atoms): 5 s on 16 vCPUs (AMD EPYC).", "PBEsol single point, with a search for lower electronic states, in the DFT code, 6 runs (128 to 144 atoms): 20 to 34 s each on one H200.", "RPBE stresses of the perfect crystal, for its lattice, in the DFT code (1 atoms): 4 s on 16 vCPUs (AMD EPYC).", "RPBE single point, with a search for lower electronic states, in the DFT code, 5 runs (128 to 144 atoms): 20 to 30 s each on one H200.", "RPBE single point, with a search for lower electronic states, in the DFT code (128 atoms): 17 s on one H100.", "r²SCAN relaxation, in which at least one calculation stopped for want of memory: 480 s on 8 vCPUs (AMD EPYC).", "r²SCAN relaxation, 6 runs (144 atoms): 13 to 19 s each on one H200."]}